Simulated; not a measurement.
{"material": "P2/c ScTaO₄(110) on Fm-3m PbS(110)", "family": "junctions of semiconductors and insulators", "design": {"substrate": "PbS", "film": "ScTaO4", "fit": 1}, "method": "One abrupt interface between two stoichiometric slabs in vacuum, at 0 K, with the film strained to the substrate. Indices are on the axes of each space group's standard setting. Each crystal was relaxed beforehand in r²SCAN+rVV10 in VASP. The learned potential PET-MAD ranked its faces and endings, and with D3 chose the arrangement, and but for magnetic metals and some other magnets set the film's thinning and inner displacements and each slab's far face, which DFT holds as they are. r²SCAN+rVV10 in our DFT code (PAW, 480 eV, dipole correction) relaxed up to 6 Å on each side of the interface, and the same atoms of each slab alone, for up to three pairs of endings. The values are those of the pair with the highest work of separation less the cost of its two cuts, which is the potential's less what the bare slabs gain in DFT. Band edges are those of the unstrained bulk crystals in HSE06, plus any spin–orbit shift, lined up by the atoms' potentials in each slab's middle, and followed to the interface along any field there. The spin–orbit shifts of PbS are HSE06's own, on that build. They're how far the whole zone's edges move, against the mean potential, when the coupling is turned on. The spin–orbit shifts of ScTaO₄ are from r²SCAN in VASP.", "check_against_measurements": {"summary": "The valence offsets were compared with published measurements on 103 pairs, whatever face was measured, and the conduction offsets on 40, many of them derived from measured gaps. They were 0.91 and 0.93 eV off (root mean square). Half of the valence offsets were within 0.38 eV, but 19 missed by over 1 eV, and the worst by 3.9 eV. Sorted afterwards, those with a face that is said to be made neutral by a partly filled plane, or with a warning of a field, did no better than predicting no change, and those with a gap of over 6 eV were about 1.2 eV off. The work and the dipole are unchecked. About a fifth of the library was added after this comparison: most of its magnets, ordered alloys and semimetals, every crystal of over 24 atoms, and those with Pr, Nd or a noble gas.", "properties": {"valence offset": {"bar": "missed, with a mean error in a change of 0.92 eV, against a bar of 0.35 and 1.76 for predicting no change", "least_change_taken_as_resolved": "0.95 eV"}, "conduction offset": {"bar": "missed, with a mean error in a change of 0.70 eV, against a bar of 0.35 and 1.42 for predicting no change", "least_change_taken_as_resolved": "0.95 eV"}}}, "known_limit": "Our DFT code often warns that a k-mesh, which is shifted off Γ, lacks the crystal's symmetry. For 107 bulk crystals with that warning, the HSE06 gaps were within 0.1 eV of VASP's. Its effect on the slabs is untested.", "warnings": ["Nothing tests how far the two crystals would react in time, or whether this interface could be grown. Other faces, endings or oxygen contents can give very different values."], "caution": "Some of these results are doubtful; see the notes after them.", "substrate": {"formula": "PbS", "space_group": "Fm-3m", "lattice_lengths_A": [5.944, 5.944, 5.944], "face": "(110)", "cells_in_the_ending": 1, "outer_planes_before_relaxing": "PbS, PbS at 2.1 Å", "on_the_relaxed_bare_face": "each element's outermost atom lies at a depth of 0.0 Å for Pb and 0.1 Å for S", "hse06_gap_eV": 0.3, "r2scan_rvv10_gap_without_spin_orbit_coupling_eV": 0.59, "spin_orbit_coupling_included": true, "bare_ionisation_energy_eV": 4.56, "bare_electron_affinity_eV": 4.26}, "film": {"formula": "ScTaO4", "space_group": "P2/c", "lattice_lengths_A": [4.803, 5.675, 5.108], "face": "(110)", "cells_in_the_ending": 1, "outer_planes_before_relaxing": "ScTaO₂, O₂ at 0.8 Å, O₂ at 2.0 Å, ScTaO₂ at 2.7 Å", "on_the_relaxed_bare_face": "each element's outermost atom lies at a depth of 0.0 Å for O, 0.7 Å for Sc and 0.8 Å for Ta", "note": "The lattice lengths are the unstrained crystal's, and the bare levels the strained film's.", "hse06_gap_eV": 5.79, "r2scan_rvv10_gap_without_spin_orbit_coupling_eV": 4.66, "spin_orbit_coupling_included": true, "bare_ionisation_energy_eV": 8.15, "bare_electron_affinity_eV": 2.36}, "fit": "2 cells of ScTaO₄(110) on 3 of PbS(110), with [1-10] along [1-1-2], in 75.0 Å² and 186 atoms; the film is strained by +1.0% and −2.3% in the plane and +0.7% along its normal", "values": {"valence_offset_eV": -3.45, "conduction_offset_eV": 2.04, "work_of_separation_J_per_m2": 0.52, "shortest_distance_across_A": 2.42, "interface_dipole_eV": 0.14, "alignment": "straddling (type I), with the lower conduction edge in PbS and the higher valence edge in PbS"}, "standard_errors": {}, "definitions": {"valence_offset_eV": "The film's valence edge less the substrate's.", "conduction_offset_eV": "The film's conduction edge less the substrate's.", "work_of_separation_J_per_m2": "The energy to part the interface into two relaxed slabs, with the film still strained.", "shortest_distance_across_A": "The shortest distance between an atom of the substrate and one of the film.", "interface_dipole_eV": "How far joining raises the film's levels against the substrate's, from where a common vacuum level puts them."}, "search": ["the learned potential PET-MAD, with D3's dispersion, relaxed 32 placings, and has a work of separation of 0.54 J/m² for this one", "PbS ends, before relaxing and in one cell of its face, in PbS, PbS at 2.1 Å", "ScTaO₄ ends, before relaxing and in one cell of its face, in ScTaO₂, O₂ at 0.8 Å, O₂ at 2.0 Å, ScTaO₂ at 2.7 Å"], "other_endings": [], "bonding": "shortest distance across 2.42 Å (O–Pb, the film's atom first); contacts within 1.17 times their covalent radii and 0.7 Å of both atoms' shortest: O–Pb 1.3 per nm² at 2.42 Å, Sc–S 1.3 per nm² at 2.61 Å, Ta–S 1.3 per nm² at 2.63 Å, Sc–Pb 1.3 per nm² at 3.35 Å", "structure": {"cell_A": [[4.203, 5.944, 0.0], [-8.407, 5.944, 0.0], [0.0, 0.0, 56.0]], "symbols": "Pb S Pb S Pb S Pb S Pb S Pb S Pb S Pb S Pb S Pb S Pb S Pb S Pb S Pb S Pb S Pb S Pb S Pb S Pb S Pb S Pb S Pb S Pb S Pb S Pb S Pb S Pb S Pb S Pb S Pb S Pb S Pb S Pb S O O Sc Ta O O O O Ta Sc O O O O Sc Ta O O O O Ta Sc O O O O Sc Ta O O O O Ta Sc O O O O Sc Ta O O O O Sc Ta O O O O Sc Ta O O O O Ta Sc O O O O Sc Ta O O O O Ta Sc O O O O Sc Ta O O O O Ta Sc O O O O Sc Ta O O O O Ta Sc O O O O Sc Ta O O O O Sc Ta O O O O Sc Ta O O O O Ta Sc O O", "substrate_atoms": 66, "positions_from_the_learned_potential_A": [[-4.2, 6.17, 7.4], [-4.21, 8.83, 7.47], [-2.1, 8.96, 9.31], [-2.1, 5.98, 9.25], [-4.2, 6.03, 11.62], [-4.2, 8.81, 11.64], [-2.1, 8.92, 13.64], [-2.1, 5.94, 13.64], [-4.2, 5.94, 15.74], [-4.2, 8.92, 15.74], [-2.1, 8.92, 17.84], [-2.1, 5.94, 17.84], [-4.2, 5.94, 19.94], [-4.2, 8.92, 19.94], [-2.1, 8.92, 22.05], [-2.1, 5.94, 22.05], [-4.22, 5.95, 24.1], [-4.18, 8.87, 24.04], [-2.15, 8.89, 26.32], [-2.15, 5.94, 26.42], [-4.3, 6.19, 28.16], [-4.23, 8.87, 28.1], [0.0, 0.22, 7.4], [-0.0, 2.88, 7.47], [2.1, 3.02, 9.31], [-6.3, 5.98, 9.25], [-0.0, 0.08, 11.62], [0.0, 2.87, 11.64], [2.1, 2.97, 13.64], [-6.3, 5.94, 13.64], [0.0, 0.0, 15.74], [-0.0, 2.97, 15.74], [-6.3, 8.92, 17.84], [-6.3, 5.94, 17.84], [0.0, 0.0, 19.94], [-0.0, 2.97, 19.94], [2.1, 2.97, 22.05], [-6.3, 5.94, 22.05], [-0.06, 0.05, 24.13], [-0.15, 2.94, 24.16], [2.11, 3.07, 26.28], [-6.23, 5.97, 26.19], [0.01, 0.04, 28.14], [0.07, 2.86, 28.17], [0.0, 6.17, 7.4], [-0.0, 8.83, 7.47], [-2.1, 3.02, 9.31], [2.1, 5.98, 9.25], [-0.0, 6.03, 11.62], [0.0, 8.81, 11.64], [-2.1, 2.97, 13.64], [2.1, 5.94, 13.64], [-0.0, 5.94, 15.74], [-4.2, 2.97, 15.74], [-2.1, 2.97, 17.84], [2.1, 5.94, 17.84], [-0.0, 5.94, 19.94], [-4.2, 2.97, 19.94], [-2.1, 2.97, 22.05], [2.1, 5.94, 22.05], [-0.02, 5.99, 24.16], [0.03, 8.85, 24.05], [-2.12, 2.94, 26.38], [2.13, 6.0, 26.34], [-0.43, 6.13, 28.81], [-0.27, 8.76, 28.53], [-4.1, 10.51, 48.54], [-5.61, 7.44, 48.6], [-7.01, 6.05, 47.93], [-4.63, 8.85, 47.83], [-2.99, 8.19, 47.42], [0.28, 1.59, 47.32], [-5.54, 9.12, 46.2], [-6.37, 5.21, 46.17], [-0.29, 1.96, 45.6], [1.85, 4.88, 45.55], [0.06, 3.8, 45.33], [3.63, 5.86, 45.3], [-7.11, 7.3, 44.53], [-3.48, 9.31, 44.49], [-5.27, 8.16, 44.25], [-3.21, 11.17, 44.25], [-1.34, 2.09, 43.73], [2.26, 4.02, 43.61], [-3.88, 11.52, 42.52], [-4.53, 7.54, 42.42], [1.56, 4.41, 41.91], [-0.56, 1.45, 41.9], [1.87, 6.26, 41.68], [1.27, 2.35, 41.65], [-5.3, 9.72, 40.81], [-5.9, 5.8, 40.79], [-3.48, 10.62, 40.56], [-5.6, 7.66, 40.56], [0.5, 4.53, 40.04], [-0.15, 0.55, 39.94], [-6.27, 8.01, 38.83], [-2.72, 9.98, 38.73], [-0.83, 0.9, 38.22], [1.25, 3.88, 38.21], [-0.52, 2.76, 37.98], [3.08, 4.78, 37.96], [-7.7, 6.22, 37.12], [-4.09, 8.24, 37.09], [-5.87, 7.11, 36.87], [-3.78, 10.09, 36.86], [2.31, 6.96, 36.35], [1.66, 2.99, 36.25], [-4.47, 10.43, 35.15], [-5.11, 6.46, 35.06], [3.07, 6.27, 34.56], [1.01, 3.35, 34.53], [1.22, 5.21, 34.26], [0.67, 1.28, 34.26], [-5.87, 8.67, 33.46], [-6.47, 4.78, 33.42], [-3.99, 9.51, 33.15], [-6.22, 6.64, 33.1], [-0.03, 3.36, 32.61], [3.42, 5.32, 32.69], [-6.88, 7.03, 31.43], [-3.22, 9.31, 31.28], [2.31, 5.58, 31.21], [0.44, 2.57, 30.74], [-0.99, 0.92, 30.23], [1.96, 3.96, 30.41], [0.11, 7.54, 48.54], [-1.41, 4.46, 48.6], [-2.8, 3.08, 47.93], [-0.43, 5.87, 47.83], [1.21, 5.22, 47.42], [-3.92, 4.56, 47.32], [-1.34, 6.15, 46.2], [-2.17, 2.23, 46.17], [-4.49, 4.93, 45.6], [-2.35, 7.86, 45.55], [-4.15, 6.78, 45.33], [-0.57, 8.83, 45.3], [-2.91, 4.33, 44.53], [0.73, 6.34, 44.49], [-1.07, 5.19, 44.25], [0.99, 8.2, 44.25], [-5.54, 5.06, 43.73], [-1.94, 6.99, 43.61], [0.32, 8.55, 42.52], [-0.33, 4.57, 42.42], [-2.64, 7.38, 41.91], [-4.76, 4.42, 41.9], [-2.34, 9.24, 41.68], [-2.94, 5.32, 41.65], [-1.1, 6.75, 40.81], [-1.7, 2.83, 40.79], [0.73, 7.65, 40.56], [-1.39, 4.68, 40.56], [-3.71, 7.5, 40.04], [-4.35, 3.52, 39.94], [-2.07, 5.04, 38.83], [1.48, 7.01, 38.73], [-5.03, 3.87, 38.22], [-2.95, 6.86, 38.21], [-4.73, 5.73, 37.98], [-1.12, 7.76, 37.96], [-3.49, 3.24, 37.12], [0.11, 5.27, 37.09], [-1.66, 4.14, 36.87], [0.42, 7.12, 36.86], [-1.9, 9.94, 36.35], [-2.54, 5.96, 36.25], [-0.28, 7.53, 35.15], [-0.92, 3.55, 35.0], [-1.14, 9.38, 34.53], [-3.26, 6.34, 34.56], [-2.86, 8.18, 34.33], [-3.5, 4.27, 34.17], [-1.83, 5.75, 33.2], [-2.26, 1.69, 33.35], [0.02, 6.67, 33.25], [-1.92, 3.53, 33.16], [-4.3, 6.64, 32.69], [-0.77, 8.44, 32.5], [-2.33, 3.86, 31.38], [0.57, 6.2, 31.38], [-1.49, 8.93, 30.84], [-3.2, 5.66, 31.3], [-4.92, 4.71, 30.72], [-2.09, 6.98, 30.26]], "relaxed_positions_A": [[-4.2, 6.17, 7.4], [-4.21, 8.83, 7.47], [-2.1, 8.96, 9.31], [-2.1, 5.98, 9.25], [-4.2, 6.03, 11.62], [-4.2, 8.81, 11.64], [-2.1, 8.92, 13.64], [-2.1, 5.94, 13.64], [-4.2, 5.94, 15.74], [-4.2, 8.92, 15.74], [-2.1, 8.92, 17.84], [-2.1, 5.94, 17.84], [-4.2, 5.94, 19.94], [-4.2, 8.92, 19.94], [-2.1, 8.92, 22.05], [-2.1, 5.94, 22.05], [-4.21, 5.97, 24.07], [-4.18, 8.87, 24.04], [-2.14, 8.92, 26.3], [-2.14, 5.93, 26.43], [-4.31, 6.21, 28.13], [-4.22, 8.88, 28.1], [0.0, 0.22, 7.4], [-0.0, 2.88, 7.47], [2.1, 3.02, 9.31], [-6.3, 5.98, 9.25], [-0.0, 0.08, 11.62], [0.0, 2.87, 11.64], [2.1, 2.97, 13.64], [-6.3, 5.94, 13.64], [0.0, 0.0, 15.74], [0.0, 2.97, 15.74], [-6.3, 8.92, 17.84], [-6.3, 5.94, 17.84], [0.0, 0.0, 19.94], [0.0, 2.97, 19.94], [2.1, 2.97, 22.05], [-6.3, 5.94, 22.05], [-0.06, 0.05, 24.1], [-0.14, 2.94, 24.16], [2.12, 3.1, 26.26], [-6.23, 5.97, 26.19], [0.02, 0.05, 28.12], [0.06, 2.87, 28.16], [0.0, 6.17, 7.4], [-0.0, 8.83, 7.47], [-2.1, 3.02, 9.31], [2.1, 5.98, 9.25], [-0.0, 6.03, 11.62], [0.0, 8.81, 11.64], [-2.1, 2.97, 13.64], [2.1, 5.94, 13.64], [0.0, 5.94, 15.74], [-4.2, 2.97, 15.74], [-2.1, 2.97, 17.84], [2.1, 5.94, 17.84], [0.0, 5.94, 19.94], [-4.2, 2.97, 19.94], [-2.1, 2.97, 22.05], [2.1, 5.94, 22.05], [-0.02, 6.01, 24.12], [0.03, 8.85, 24.07], [-2.12, 2.96, 26.35], [2.1, 6.0, 26.37], [-0.4, 6.14, 28.71], [-0.26, 8.78, 28.52], [-4.09, 10.53, 48.55], [-5.61, 7.45, 48.61], [-7.0, 6.07, 47.93], [-4.63, 8.86, 47.83], [-2.99, 8.2, 47.42], [0.28, 1.61, 47.33], [-5.54, 9.14, 46.21], [-6.37, 5.22, 46.18], [-0.28, 1.98, 45.61], [1.86, 4.9, 45.56], [0.06, 3.82, 45.34], [3.63, 5.87, 45.31], [-7.11, 7.31, 44.53], [-3.47, 9.33, 44.49], [-5.27, 8.18, 44.26], [-3.21, 11.18, 44.25], [-1.33, 2.1, 43.74], [2.26, 4.03, 43.62], [-3.88, 11.53, 42.53], [-4.53, 7.55, 42.43], [1.56, 4.42, 41.92], [-0.56, 1.46, 41.91], [1.87, 6.28, 41.68], [1.27, 2.36, 41.66], [-5.3, 9.74, 40.82], [-5.9, 5.81, 40.79], [-3.47, 10.63, 40.57], [-5.59, 7.67, 40.56], [0.5, 4.54, 40.05], [-0.15, 0.56, 39.95], [-6.27, 8.03, 38.84], [-2.72, 9.99, 38.74], [-0.83, 0.92, 38.22], [1.25, 3.9, 38.22], [-0.52, 2.77, 37.99], [3.08, 4.8, 37.97], [-7.69, 6.23, 37.13], [-4.09, 8.25, 37.1], [-5.86, 7.13, 36.88], [-3.78, 10.11, 36.87], [2.31, 6.98, 36.35], [1.66, 3.0, 36.25], [-4.46, 10.44, 35.16], [-5.11, 6.47, 35.07], [3.07, 6.28, 34.55], [1.01, 3.35, 34.52], [1.22, 5.21, 34.29], [0.67, 1.28, 34.27], [-5.86, 8.67, 33.48], [-6.48, 4.79, 33.44], [-4.0, 9.51, 33.15], [-6.22, 6.64, 33.11], [-0.04, 3.36, 32.63], [3.41, 5.32, 32.69], [-6.89, 7.04, 31.45], [-3.23, 9.28, 31.29], [2.32, 5.57, 31.18], [0.43, 2.58, 30.73], [-0.98, 0.95, 30.23], [1.97, 3.94, 30.41], [0.11, 7.55, 48.55], [-1.41, 4.48, 48.61], [-2.8, 3.1, 47.93], [-0.43, 5.89, 47.83], [1.22, 5.23, 47.42], [-3.92, 4.58, 47.33], [-1.33, 6.17, 46.21], [-2.16, 2.25, 46.18], [-4.49, 4.95, 45.61], [-2.34, 7.87, 45.56], [-4.14, 6.79, 45.34], [-0.57, 8.85, 45.31], [-2.9, 4.34, 44.53], [0.73, 6.36, 44.49], [-1.06, 5.2, 44.26], [0.99, 8.21, 44.25], [-5.53, 5.07, 43.74], [-1.94, 7.0, 43.62], [0.32, 8.56, 42.53], [-0.33, 4.58, 42.43], [-2.64, 7.39, 41.92], [-4.76, 4.43, 41.91], [-2.33, 9.25, 41.68], [-2.93, 5.33, 41.66], [-1.1, 6.76, 40.82], [-1.7, 2.84, 40.79], [0.73, 7.66, 40.57], [-1.39, 4.7, 40.56], [-3.7, 7.51, 40.05], [-4.35, 3.53, 39.95], [-2.07, 5.06, 38.84], [1.49, 7.02, 38.74], [-5.03, 3.89, 38.22], [-2.95, 6.87, 38.22], [-4.72, 5.74, 37.99], [-1.12, 7.77, 37.97], [-3.49, 3.26, 37.13], [0.11, 5.28, 37.1], [-1.66, 4.16, 36.88], [0.42, 7.14, 36.87], [-1.89, 9.95, 36.35], [-2.54, 5.97, 36.25], [-0.28, 7.53, 35.16], [-0.91, 3.55, 35.02], [-1.14, 9.38, 34.52], [-3.26, 6.35, 34.55], [-2.87, 8.18, 34.34], [-3.51, 4.27, 34.2], [-1.81, 5.74, 33.24], [-2.26, 1.7, 33.37], [0.03, 6.67, 33.26], [-1.92, 3.54, 33.17], [-4.3, 6.62, 32.69], [-0.77, 8.43, 32.52], [-2.34, 3.86, 31.4], [0.6, 6.17, 31.42], [-1.5, 8.9, 30.84], [-3.23, 5.66, 31.26], [-4.94, 4.68, 30.73], [-2.04, 6.97, 30.27]], "largest_force_eV_per_A": 0.07}, "notes_on_the_results": {"warnings": ["Spin–orbit coupling may close or invert PbS's gap, so its edges may be out by a few tenths of an eV.", "The comparison with measurements had no search of the whole zone, and took every spin–orbit shift from r²SCAN, so it doesn't test how the edges of PbS are found here."]}, "run_times": ["structure search with the learned potential PET-MAD and D3 (186 atoms): 572 s on 16 vCPUs (AMD EPYC).", "r²SCAN+rVV10 potentials and edges of a bulk crystal in our DFT code, 2 runs (2 to 12 atoms): 5 s each on 16 vCPUs (AMD EPYC).", "HSE06 band edges of a bulk crystal in our DFT code, 2 runs (2 to 12 atoms): 8 to 11 s each on 16 vCPUs (AMD EPYC).", "r²SCAN+rVV10 relaxation of a slab in our DFT code, 3 runs (66 to 186 atoms): 68 to 566 s each on 16 vCPUs (Intel Xeon).", "r²SCAN+rVV10 single point of a slab in our DFT code, 3 runs (66 to 186 atoms): 49 to 146 s each on 16 vCPUs (AMD EPYC, Intel Xeon).", "HSE06 band edges of PbS, at listed points and over the zone, in our DFT code (2 atoms): 9 s on 16 vCPUs (AMD EPYC).", "HSE06 band edges of PbS over the zone, without and with spin–orbit coupling, each started from r²SCAN, in our DFT code (2 atoms): 54 s on 16 vCPUs (Intel Xeon).", "HSE06 band edges of ScTaO₄, at listed points and over the zone, in our DFT code (12 atoms): 17 s on 16 vCPUs (AMD EPYC)."]}